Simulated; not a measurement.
{"material": "Fm-3m HfO₂(111) on P4₂/mnm MgH₂(100)", "family": "junctions of semiconductors and insulators", "design": {"substrate": "MgH2", "film": "HfO2 Fm-3m", "fit": 1}, "method": "One abrupt interface between two stoichiometric slabs in vacuum, at 0 K, with the film strained to the substrate. Indices are on the axes of each space group's standard setting. Each crystal was relaxed beforehand in r²SCAN+rVV10 in VASP. The learned potential PET-MAD ranked its faces and endings, and with D3 chose the arrangement, and but for magnetic metals and some other magnets set the film's thinning and inner displacements and each slab's far face, which DFT holds as they are. r²SCAN+rVV10 in our DFT code (PAW, 480 eV, dipole correction) relaxed up to 6 Å on each side of the interface, and the same atoms of each slab alone, for up to three pairs of endings. The values are those of the pair with the highest work of separation less the cost of its two cuts, which is the potential's less what the bare slabs gain in DFT. Band edges are those of the unstrained bulk crystals in HSE06, plus any spin–orbit shift from r²SCAN in VASP, lined up by the atoms' potentials in each slab's middle, and followed to the interface along any field there.", "check_against_measurements": {"summary": "The valence offsets were compared with published measurements on 103 pairs, whatever face was measured, and the conduction offsets on 40, many of them derived from measured gaps. They were 0.91 and 0.93 eV off (root mean square). Half of the valence offsets were within 0.38 eV, but 19 missed by over 1 eV, and the worst by 3.9 eV. Sorted afterwards, those with a face that is said to be made neutral by a partly filled plane, or with a warning of a field, did no better than predicting no change, and those with a gap of over 6 eV were about 1.2 eV off. The work and the dipole are unchecked. About a fifth of the library was added after this comparison: most of its magnets, ordered alloys and semimetals, every crystal of over 24 atoms, and those with Pr, Nd or a noble gas.", "properties": {"valence offset": {"bar": "missed, with a mean error in a change of 0.92 eV, against a bar of 0.35 and 1.76 for predicting no change", "least_change_taken_as_resolved": "0.95 eV"}, "conduction offset": {"bar": "missed, with a mean error in a change of 0.70 eV, against a bar of 0.35 and 1.42 for predicting no change", "least_change_taken_as_resolved": "0.95 eV"}}}, "known_limit": "Our DFT code often warns that a k-mesh, which is shifted off Γ, lacks the crystal's symmetry. For 107 bulk crystals with that warning, the HSE06 gaps were within 0.1 eV of VASP's. Its effect on the slabs is untested.", "warnings": ["Nothing tests how far the two crystals would react in time, or whether this interface could be grown. Other faces, endings or oxygen contents can give very different values."], "caution": "Some of these results are doubtful; see the notes after them.", "substrate": {"formula": "MgH2", "space_group": "P4_2/mnm", "lattice_lengths_A": [4.468, 4.468, 2.988], "face": "(100)", "cells_in_the_ending": 1, "outer_planes_before_relaxing": "H, Mg at 0.9 Å, H at 1.7 Å, H at 2.2 Å", "on_the_relaxed_bare_face": "each element's outermost atom lies at a depth of 0.0 Å for H and 1.0 Å for Mg", "hse06_gap_eV": 4.88, "r2scan_rvv10_gap_without_spin_orbit_coupling_eV": 4.37, "spin_orbit_coupling_included": false, "bare_ionisation_energy_eV": 7.32, "bare_electron_affinity_eV": 2.44}, "film": {"formula": "HfO2", "space_group": "Fm-3m", "lattice_lengths_A": [5.038, 5.038, 5.038], "face": "(111)", "cells_in_the_ending": 1, "outer_planes_before_relaxing": "O, Hf at 0.7 Å, O at 1.5 Å, O at 2.9 Å", "on_the_relaxed_bare_face": "each element's outermost atom lies at a depth of 0.0 Å for O and 0.8 Å for Hf", "note": "The lattice lengths are the unstrained crystal's, and the bare levels the strained film's.", "hse06_gap_eV": 5.43, "r2scan_rvv10_gap_without_spin_orbit_coupling_eV": 4.29, "spin_orbit_coupling_included": true, "bare_ionisation_energy_eV": 7.97, "bare_electron_affinity_eV": 2.54}, "fit": "5 cells of HfO₂(111) on 4 of MgH₂(100), with [1-21] along [001], in 53.4 Å² and 213 atoms; the film is strained by +0.3% and −3.2% in the plane and +1.9% along its normal", "values": {"valence_offset_eV": -1.01, "conduction_offset_eV": -0.46, "work_of_separation_J_per_m2": 1.14, "shortest_distance_across_A": 1.94, "interface_dipole_eV": -0.36, "alignment": "staggered (type II), with the lower conduction edge in HfO₂ and the higher valence edge in MgH₂"}, "standard_errors": {}, "definitions": {"valence_offset_eV": "The film's valence edge less the substrate's.", "conduction_offset_eV": "The film's conduction edge less the substrate's.", "work_of_separation_J_per_m2": "The energy to part the interface into two relaxed slabs, with the film still strained.", "shortest_distance_across_A": "The shortest distance between an atom of the substrate and one of the film.", "interface_dipole_eV": "How far joining raises the film's levels against the substrate's, from where a common vacuum level puts them."}, "search": ["the learned potential PET-MAD, with D3's dispersion, relaxed 32 placings, and has a work of separation of 1.20 J/m² for this one", "MgH₂ ends, before relaxing and in one cell of its face, in H, Mg at 0.9 Å, H at 1.7 Å, H at 2.2 Å", "HfO₂ ends, before relaxing and in one cell of its face, in O, Hf at 0.7 Å, O at 1.5 Å, O at 2.9 Å"], "other_endings": [], "bonding": "shortest distance across 1.94 Å (O–Mg, the film's atom first); contacts within 1.17 times their covalent radii and 0.7 Å of both atoms' shortest: O–Mg 7.5 per nm² at 1.94–2.11 Å, Hf–H 5.6 per nm² at 1.97–2.04 Å", "structure": {"cell_A": [[-5.975, 0.0, 0.0], [-2.988, -8.935, 0.0], [0.0, 0.0, 53.76]], "symbols": "H Mg H H Mg H H Mg H H Mg H H Mg H H Mg H H Mg H H Mg H H Mg H H Mg H H Mg H H Mg H H Mg H H Mg H H Mg H H Mg H H Mg H H Mg H H Mg H H Mg H H Mg H H Mg H H Mg H H Mg H H Mg H H Mg H H Mg H H Mg H H Mg H H Mg H H Mg H H Mg H H Mg H H Mg H H Mg H H Mg H O Hf O O Hf O O Hf O O Hf O O Hf O O Hf O O Hf O O Hf O O Hf O O Hf O O Hf O O Hf O O Hf O O Hf O O Hf O O Hf O O Hf O O Hf O O Hf O O Hf O O Hf O O Hf O O Hf O O Hf O O Hf O O Hf O O Hf O O Hf O O Hf O O Hf O O Hf O O Hf O O Hf O O Hf O O Hf O", "substrate_atoms": 108, "positions_from_the_learned_potential_A": [[-4.49, -3.81, 6.71], [-5.98, -4.36, 7.68], [-4.48, -0.98, 8.51], [-5.97, -3.18, 9.14], [-4.48, -2.23, 9.95], [-5.97, -1.36, 10.82], [-4.48, -3.59, 11.32], [-5.98, -4.47, 12.17], [-4.48, -0.87, 13.04], [-5.98, -3.11, 13.53], [-4.48, -2.23, 14.4], [-5.98, -1.36, 15.28], [-4.48, -3.6, 15.77], [-5.98, -4.47, 16.64], [-4.48, -0.87, 17.51], [-5.98, -3.11, 18.0], [-4.48, -2.23, 18.87], [-5.98, -1.36, 19.74], [-4.48, -3.6, 20.23], [-5.97, -4.5, 21.12], [-4.49, -0.89, 21.92], [-5.99, -3.12, 22.45], [-4.51, -2.21, 23.28], [-6.0, -1.26, 24.18], [-4.42, -3.44, 24.69], [-5.93, -4.42, 25.48], [-4.81, -0.9, 26.47], [-1.5, -3.81, 6.71], [-2.99, -4.36, 7.68], [-1.5, -0.98, 8.51], [-2.99, -3.18, 9.14], [-1.49, -2.23, 9.95], [-2.99, -1.36, 10.82], [-1.49, -3.59, 11.32], [-2.99, -4.47, 12.17], [-1.49, -0.87, 13.04], [-2.99, -3.11, 13.53], [-1.49, -2.23, 14.4], [-2.99, -1.36, 15.28], [-1.49, -3.6, 15.77], [-2.99, -4.47, 16.64], [-1.49, -0.87, 17.51], [-2.99, -3.11, 18.0], [-1.49, -2.23, 18.87], [-2.99, -1.36, 19.74], [-1.49, -3.6, 20.23], [-2.99, -4.49, 21.12], [-1.5, -0.94, 21.91], [-2.98, -3.12, 22.44], [-1.49, -2.22, 23.33], [-3.01, -1.31, 24.02], [-1.49, -3.6, 24.65], [-2.97, -4.53, 25.4], [-1.95, -1.8, 26.37], [-4.49, -8.28, 6.71], [-5.98, -8.83, 7.68], [-4.48, -5.45, 8.51], [-5.97, -7.64, 9.14], [-4.48, -6.7, 9.95], [-5.97, -5.83, 10.82], [-4.48, -8.06, 11.32], [-2.99, 0.0, 12.17], [-4.48, -5.34, 13.04], [-5.98, -7.57, 13.53], [-4.48, -6.7, 14.4], [-5.98, -5.83, 15.28], [-4.48, -8.06, 15.77], [-2.99, 0.0, 16.64], [-4.48, -5.34, 17.51], [-5.98, -7.57, 18.0], [-4.48, -6.7, 18.87], [-5.98, -5.83, 19.74], [-4.48, -8.06, 20.23], [-5.96, -8.94, 21.12], [-4.48, -5.38, 21.97], [-5.9, -7.63, 22.51], [-4.51, -6.58, 23.56], [-6.1, -5.65, 23.94], [-4.56, -8.13, 24.87], [-3.04, -0.37, 25.59], [-4.46, -5.62, 25.61], [-7.47, -8.28, 6.71], [-2.99, -8.83, 7.68], [-7.47, -5.45, 8.51], [-2.99, -7.64, 9.14], [-7.47, -6.7, 9.95], [-2.99, -5.83, 10.82], [-7.47, -8.06, 11.32], [0.0, 0.0, 12.17], [-7.47, -5.34, 13.04], [-2.99, -7.57, 13.53], [-7.47, -6.7, 14.4], [-2.99, -5.83, 15.28], [-7.47, -8.06, 15.77], [0.0, 0.0, 16.64], [-7.47, -5.34, 17.51], [-2.99, -7.57, 18.0], [-7.47, -6.7, 18.87], [-2.99, -5.83, 19.74], [-7.47, -8.06, 20.23], [-3.0, -8.93, 21.13], [-7.48, -5.44, 21.82], [-3.04, -7.67, 22.56], [-7.44, -6.75, 23.24], [-2.85, -5.76, 23.96], [-7.34, -8.06, 24.72], [-2.93, -8.65, 25.55], [-7.42, -5.66, 26.12], [-0.6, -0.46, 47.05], [-4.62, -0.46, 46.22], [-5.58, -2.25, 45.46], [-4.65, -0.46, 44.06], [-5.63, -2.25, 43.3], [-0.65, -0.46, 42.54], [-5.68, -2.24, 41.08], [-0.69, -0.46, 40.32], [-4.66, -0.46, 39.57], [-0.7, -0.46, 38.11], [-4.67, -0.46, 37.36], [-5.66, -2.24, 36.6], [-4.69, -0.46, 35.15], [-5.67, -2.24, 34.4], [-0.68, -0.46, 33.64], [-5.72, -2.25, 32.21], [-0.73, -0.51, 31.52], [-4.75, -0.56, 30.57], [-0.68, -0.7, 28.6], [-4.64, -0.29, 28.43], [-5.99, -3.24, 27.16], [-3.59, -2.24, 47.05], [-1.63, -2.25, 46.22], [-2.6, -4.03, 45.46], [-1.66, -2.25, 44.06], [-2.65, -4.03, 43.3], [-3.64, -2.25, 42.54], [-2.7, -4.03, 41.08], [-3.68, -2.24, 40.32], [-1.67, -2.24, 39.57], [-3.69, -2.24, 38.11], [-1.69, -2.24, 37.36], [-2.67, -4.03, 36.6], [-1.7, -2.24, 35.15], [-2.68, -4.03, 34.4], [-3.67, -2.24, 33.64], [-2.79, -3.96, 32.15], [-3.7, -2.2, 31.5], [-1.76, -2.17, 30.56], [-3.72, -2.13, 28.68], [-1.67, -2.46, 28.24], [-2.88, -4.18, 27.39], [-3.59, -5.82, 47.05], [-7.61, -5.82, 46.22], [-2.6, -7.61, 45.46], [-7.63, -5.82, 44.06], [-2.65, -7.61, 43.3], [-3.64, -5.82, 42.54], [-2.7, -7.61, 41.08], [-3.68, -5.82, 40.32], [-7.65, -5.82, 39.57], [-3.69, -5.82, 38.11], [-7.66, -5.82, 37.36], [-2.67, -7.61, 36.6], [-7.68, -5.82, 35.15], [-2.68, -7.61, 34.4], [-3.67, -5.82, 33.64], [-2.79, -7.67, 32.12], [-3.63, -5.79, 31.42], [-7.63, -5.79, 31.1], [-3.51, -5.83, 29.29], [-7.67, -5.84, 28.07], [-2.83, -7.54, 27.35], [-6.58, -4.03, 47.05], [-4.62, -4.04, 46.22], [-5.58, -5.82, 45.46], [-4.65, -4.03, 44.06], [-5.63, -5.82, 43.3], [-6.62, -4.03, 42.54], [-5.68, -5.82, 41.08], [-6.67, -4.03, 40.32], [-4.66, -4.03, 39.57], [-6.68, -4.03, 38.11], [-4.67, -4.03, 37.36], [-5.66, -5.82, 36.6], [-4.69, -4.03, 35.15], [-5.67, -5.82, 34.4], [-6.65, -4.03, 33.64], [-5.56, -5.86, 32.11], [-6.72, -4.02, 31.39], [-4.72, -3.88, 30.52], [-6.96, -4.17, 29.27], [-4.69, -4.1, 28.46], [-5.6, -5.87, 27.82], [-6.58, -7.61, 47.05], [-4.62, -7.61, 46.22], [-2.6, -0.46, 45.46], [-4.65, -7.61, 44.06], [-2.65, -0.46, 43.3], [-6.62, -7.61, 42.54], [-2.7, -0.46, 41.08], [-6.67, -7.61, 40.32], [-4.66, -7.61, 39.57], [-6.68, -7.61, 38.11], [-4.67, -7.61, 37.36], [-2.67, -0.46, 36.6], [-4.69, -7.61, 35.15], [-2.68, -0.46, 34.4], [-6.65, -7.61, 33.64], [-2.74, -0.45, 32.21], [-6.71, -7.57, 31.41], [-4.73, -7.84, 30.46], [-7.06, -7.45, 29.32], [-4.61, -7.56, 28.45], [-5.92, -8.61, 27.39]], "relaxed_positions_A": [[-4.49, -3.81, 6.71], [-5.98, -4.36, 7.68], [-4.48, -0.98, 8.51], [-5.97, -3.18, 9.14], [-4.48, -2.23, 9.95], [-5.97, -1.36, 10.82], [-4.48, -3.59, 11.32], [-5.98, -4.47, 12.17], [-4.48, -0.87, 13.04], [-5.98, -3.11, 13.53], [-4.48, -2.23, 14.4], [-5.98, -1.36, 15.28], [-4.48, -3.6, 15.77], [-5.98, -4.47, 16.64], [-4.48, -0.87, 17.51], [-5.98, -3.11, 18.0], [-4.48, -2.23, 18.87], [-5.98, -1.36, 19.74], [-4.48, -3.6, 20.23], [-5.97, -4.48, 21.11], [-4.49, -0.87, 21.94], [-5.98, -3.11, 22.47], [-4.5, -2.2, 23.29], [-6.01, -1.26, 24.24], [-4.42, -3.4, 24.72], [-5.94, -4.36, 25.52], [-4.83, -0.93, 26.55], [-1.5, -3.81, 6.71], [-2.99, -4.36, 7.68], [-1.5, -0.98, 8.51], [-2.99, -3.18, 9.14], [-1.49, -2.23, 9.95], [-2.99, -1.36, 10.82], [-1.49, -3.59, 11.32], [-2.99, -4.47, 12.17], [-1.49, -0.87, 13.04], [-2.99, -3.11, 13.53], [-1.49, -2.23, 14.4], [-2.99, -1.36, 15.28], [-1.49, -3.6, 15.77], [-2.99, -4.47, 16.64], [-1.49, -0.87, 17.51], [-2.99, -3.11, 18.0], [-1.49, -2.23, 18.87], [-2.99, -1.36, 19.74], [-1.49, -3.6, 20.23], [-2.99, -4.47, 21.1], [-1.49, -0.9, 21.94], [-2.99, -3.1, 22.45], [-1.49, -2.22, 23.33], [-3.0, -1.32, 24.1], [-1.51, -3.58, 24.69], [-2.99, -4.49, 25.47], [-1.97, -1.77, 26.49], [-4.49, -8.28, 6.71], [-5.98, -8.83, 7.68], [-4.48, -5.45, 8.51], [-5.97, -7.64, 9.14], [-4.48, -6.7, 9.95], [-5.97, -5.83, 10.82], [-4.48, -8.06, 11.32], [-2.99, 0.0, 12.17], [-4.48, -5.34, 13.04], [-5.98, -7.57, 13.53], [-4.48, -6.7, 14.4], [-5.98, -5.83, 15.28], [-4.48, -8.06, 15.77], [-2.99, 0.0, 16.64], [-4.48, -5.34, 17.51], [-5.98, -7.57, 18.0], [-4.48, -6.7, 18.87], [-5.98, -5.83, 19.74], [-4.48, -8.06, 20.23], [-5.97, -8.94, 21.1], [-4.47, -5.38, 21.96], [-5.93, -7.62, 22.51], [-4.5, -6.66, 23.43], [-6.0, -5.71, 24.08], [-4.56, -8.09, 24.93], [-3.02, -0.34, 25.66], [-4.48, -5.4, 26.01], [-7.47, -8.28, 6.71], [-2.99, -8.83, 7.68], [-7.47, -5.45, 8.51], [-2.99, -7.64, 9.14], [-7.47, -6.7, 9.95], [-2.99, -5.83, 10.82], [-7.47, -8.06, 11.32], [0.0, 0.0, 12.17], [-7.47, -5.34, 13.04], [-2.99, -7.57, 13.53], [-7.47, -6.7, 14.4], [-2.99, -5.83, 15.28], [-7.47, -8.06, 15.77], [0.0, 0.0, 16.64], [-7.47, -5.34, 17.51], [-2.99, -7.57, 18.0], [-7.47, -6.7, 18.87], [-2.99, -5.83, 19.74], [-7.47, -8.06, 20.23], [-3.0, -8.93, 21.11], [-7.48, -5.39, 21.93], [-3.01, -7.64, 22.56], [-7.43, -6.72, 23.31], [-2.93, -5.85, 24.14], [-7.33, -8.05, 24.78], [-2.91, -8.66, 25.57], [-7.38, -5.62, 26.2], [-0.61, -0.49, 47.1], [-4.63, -0.49, 46.27], [-5.59, -2.28, 45.52], [-4.65, -0.49, 44.11], [-5.64, -2.28, 43.35], [-0.65, -0.49, 42.59], [-5.69, -2.28, 41.13], [-0.7, -0.49, 40.37], [-4.67, -0.49, 39.62], [-0.71, -0.49, 38.16], [-4.68, -0.49, 37.41], [-5.66, -2.28, 36.65], [-4.69, -0.49, 35.2], [-5.68, -2.27, 34.45], [-0.68, -0.49, 33.69], [-5.73, -2.29, 32.27], [-0.74, -0.54, 31.56], [-4.76, -0.59, 30.66], [-0.68, -0.7, 28.71], [-4.64, -0.31, 28.48], [-5.99, -3.26, 27.26], [-3.6, -2.28, 47.1], [-1.64, -2.28, 46.27], [-2.6, -4.06, 45.52], [-1.66, -2.28, 44.11], [-2.65, -4.06, 43.35], [-3.64, -2.28, 42.59], [-2.7, -4.06, 41.13], [-3.68, -2.27, 40.37], [-1.68, -2.28, 39.62], [-3.7, -2.28, 38.16], [-1.69, -2.27, 37.41], [-2.68, -4.06, 36.65], [-1.71, -2.28, 35.2], [-2.69, -4.06, 34.45], [-3.67, -2.28, 33.69], [-2.81, -3.98, 32.2], [-3.71, -2.23, 31.51], [-1.75, -2.19, 30.63], [-3.72, -2.14, 28.81], [-1.67, -2.48, 28.33], [-2.84, -4.13, 27.47], [-3.6, -5.85, 47.1], [-7.62, -5.85, 46.27], [-2.6, -7.64, 45.52], [-7.64, -5.85, 44.11], [-2.65, -7.64, 43.35], [-3.64, -5.85, 42.59], [-2.7, -7.64, 41.13], [-3.68, -5.85, 40.37], [-7.66, -5.85, 39.62], [-3.7, -5.85, 38.16], [-7.67, -5.85, 37.41], [-2.68, -7.64, 36.65], [-7.68, -5.85, 35.2], [-2.69, -7.64, 34.45], [-3.67, -5.85, 33.69], [-2.81, -7.7, 32.19], [-3.65, -5.81, 31.45], [-7.63, -5.82, 31.22], [-3.49, -5.85, 29.33], [-7.66, -5.85, 28.14], [-2.83, -7.56, 27.36], [-6.59, -4.06, 47.1], [-4.63, -4.07, 46.27], [-5.59, -5.85, 45.52], [-4.65, -4.06, 44.11], [-5.64, -5.85, 43.35], [-6.63, -4.06, 42.59], [-5.69, -5.85, 41.13], [-6.67, -4.06, 40.37], [-4.67, -4.06, 39.62], [-6.68, -4.06, 38.16], [-4.68, -4.06, 37.41], [-5.66, -5.85, 36.65], [-4.69, -4.06, 35.2], [-5.68, -5.85, 34.45], [-6.66, -4.06, 33.69], [-5.55, -5.88, 32.19], [-6.72, -4.05, 31.43], [-4.73, -3.92, 30.55], [-7.03, -4.2, 29.36], [-4.65, -4.14, 28.47], [-5.64, -5.92, 28.02], [-6.59, -7.64, 47.1], [-4.63, -7.64, 46.27], [-2.6, -0.49, 45.52], [-4.65, -7.64, 44.11], [-2.65, -0.49, 43.35], [-6.63, -7.64, 42.59], [-2.7, -0.49, 41.13], [-6.67, -7.64, 40.37], [-4.67, -7.64, 39.62], [-6.68, -7.64, 38.16], [-4.68, -7.64, 37.41], [-2.68, -0.49, 36.65], [-4.69, -7.64, 35.2], [-2.69, -0.49, 34.45], [-6.66, -7.64, 33.69], [-2.75, -0.48, 32.27], [-6.73, -7.61, 31.45], [-4.76, -7.85, 30.52], [-7.18, -7.48, 29.42], [-4.56, -7.59, 28.49], [-5.94, -8.59, 27.47]], "largest_force_eV_per_A": 0.078}, "notes_on_the_results": {"warnings": ["The crystals have begun to react or mix, and the values include that. These atoms have lost at least half of their shortest bonds to their own crystal, and are bonded to the other: 1 H of MgH₂ (from Mg to Hf)."]}, "run_times": ["structure search with the learned potential PET-MAD and D3 (213 atoms): 700 s on 16 vCPUs (AMD EPYC).", "r²SCAN+rVV10 potentials and edges of a bulk crystal in our DFT code, 2 runs (3 to 6 atoms): 4 to 7 s each on 16 vCPUs (AMD EPYC, Intel Xeon).", "HSE06 band edges of a bulk crystal in our DFT code, 2 runs (3 to 6 atoms): 4 to 8 s each on 16 vCPUs (AMD EPYC, Intel Xeon).", "r²SCAN+rVV10 relaxation of a slab in our DFT code, 3 runs (105 to 213 atoms): 69 to 1,494 s each on 16 vCPUs (Intel Xeon).", "r²SCAN+rVV10 single point of a slab in our DFT code, 3 runs (105 to 213 atoms): 53 to 417 s each on 16 vCPUs (AMD EPYC, Intel Xeon)."]}